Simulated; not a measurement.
{"formula": "Ba5Au3", "space_group": "I4/mcm", "property": "orbital make-up of the electronic states", "method": {"name": "r²SCAN, with Löwdin's projections of the states", "program": "our DFT code", "known_error": "In our tests on 61 crystals, our DFT code and VASP agreed within 0.05 eV on a centre and 1 point on a share nine times in ten, but another choice of orbitals often changes a share by 10 to 60% of itself, and typically moves a centre by 0.1 eV, or by 0.3 for an early metal's d and 0.7 for a metal's p."}, "notes": ["Our DFT code projects the states on free atoms' orbitals, made orthogonal by Löwdin's method, and our own script averages over energy, so counts and shares are approximate.", "A shell's centre is the mean energy of the middle 80% of its filled states, over all its element's atoms, and its marks are the means around their 10% and 90% points. Its count includes its share of the bonds, so a formally empty shell has one too.", "Energies are from the Fermi level, and states are counted down to −12 eV, or −17 for Ba 5p. A shell may have gaps between its marks, so its centre is a mean and needn't be a level. Weight in a distant band can pull a mark far out, and the centre too.", "Densities of states are of both spins, and are converged to about 5%, except beside narrow peaks and in dips. Those at the Fermi level are averaged over about 0.1 eV, so beside a steep edge they take in its tail.", "The rest of the states lies in shells that aren't named, such as most elements' outer s, or in no orbital, as between the atoms. Most metals' empty p shells aren't projected on, so their neighbours' counts and shares take in part of that weight.", "The empty d shell of Ba is projected on for the shares, and not for the counts.", "The d shell of Ba is wide enough to take in part of the neighbours' states, so its weight at the Fermi level can be too high.", "These states are calculated without spin–orbit coupling, which would split Au 5d and Ba 5p."], "structure": {"cell": {"a": 8.614, "c": 16.533}, "sites": [["Ba", "4c", 0, 0, 0], ["Ba", "16l", 0.1731, 0.6731, 0.1418], ["Au", "4a", 0, 0, 0.25], ["Au", "8h", 0.379, 0.879, 0]], "relaxed_in": "r²SCAN", "starting_structure": "a guess, made by putting other elements into another crystal's structure, and relaxing or resizing it with learned potentials"}, "values": {"filled_shells": {"Ba 5p": {"electrons_per_atom": 6.0, "centre_eV": -14.58, "lower_mark_eV": -14.9, "upper_mark_eV": -14.3}, "Au 5d": {"electrons_per_atom": 9.8, "centre_eV": -4.58, "lower_mark_eV": -5.2, "upper_mark_eV": -4.2}}, "states_at_the_fermi_level_per_eV_per_atom": 0.66, "mean_states_per_eV_per_atom_in_ranges_from_the_fermi_level": {"−1.5 to 0 eV": 0.58, "−0.3 to 0 eV": 0.71, "0 to 0.3 eV": 1.11, "0 to 1.5 eV": 1.39}, "shares_at_the_fermi_level_percent": {"Ba 5d": 75, "Au 5d": 2, "the rest": 23}, "states_at_the_fermi_level_per_eV_per_atom_of_its_element": {"Ba 5d": 0.79, "Au 5d": 0.033}}, "ground_state": {"method": "r²SCAN", "program": "our DFT code", "energy_above_hull_meV_per_atom": 34, "magnetic_order": "none"}, "notes_on_the_results": {"notes": ["Within 1.5 eV of the Fermi level the density of states, per eV and atom and averaged over about 0.1 eV, is highest (1.84) at +0.45 eV. Unaveraged, it is under 0.002, as in a gap or a very light band, from about −2.82 to −1.42 eV."]}, "run_times": {"this_property": ["Our DFT code, r²SCAN single point with density of states, 2 runs (16 atoms, 5×5×5 k-mesh, 9×9×9 k-mesh for the density of states): 61 to 67 s each on 16 vCPUs (Intel Xeon).", "Of these, the runs added for the analysis of the shells (methods run: r²SCAN) used 18 vCPU-minutes.", "Of these, the runs added for the analysis of the Fermi level (methods run: r²SCAN) used 16 vCPU-minutes.", "A calculation may also rest on runs that weren't added for it."]}}